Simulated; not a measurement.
{"material": "P4/mbm YB₄(001) on I4/mmm Ca₄Sb₂O(001)", "family": "metals on semiconductors and insulators", "design": {"substrate": "Ca4Sb2O", "film": "YB4", "fit": 1}, "method": "One abrupt interface between two stoichiometric slabs in vacuum, at 0 K, with the film strained to the substrate. Indices are on the axes of each space group's standard setting. Each crystal was relaxed beforehand in r²SCAN+rVV10 in VASP. The learned potential PET-MAD ranked its faces and endings, and with D3 chose the arrangement, and but for magnetic metals and some other magnets set the film's thinning and inner displacements and each slab's far face, which DFT holds as they are. r²SCAN+rVV10 in our DFT code (PAW, 480 eV, dipole correction) relaxed up to 6 Å on each side of the interface, and the same atoms of each slab alone, for up to three pairs of endings. The values are those of the pair with the highest work of separation less the cost of its two cuts, which is the potential's less what the bare slabs gain in DFT. Band edges are those of the unstrained bulk crystals in HSE06, plus any spin–orbit shift from r²SCAN in VASP, lined up by the atoms' potentials in each slab's middle, and followed to the interface along any field there.", "check_against_measurements": {"summary": "The barriers were compared with published measurements on 249 pairs, whatever face was measured and with a pair's two barriers related by its measured gap, and were 0.45 eV off for electrons and 0.53 for holes (root mean square), with the largest misses on wide gaps. Their differences between two substrates under one metal beat predicting none, though for electrons only narrowly without the gaps of over 5 eV, but those between two metals on one substrate didn't: they were 0.44 eV off against 0.38, though 70% of those measured at 0.2 eV or more had the right sign. The works were compared with those of 62 pairs, mostly from liquid drops on ceramics or glass and then raised by 28% (the median by which the solid metals' calculated surface energies exceed their liquids' measured surface tensions), and were 0.76 J/m² too high on average, most of all on nitrides, SiC and diamond, and their differences were worse than predicting none (1.04 against 0.54 J/m²). The dipole is unchecked. Where two metals' barriers were calculated to differ by 0.65 eV or more, the measured difference was typically a third of that, so a ranking of metals is the calculation's, and may not hold in real contacts. The 25 electron barriers that were calculated at 0.6 eV or less, with 1.5 eV or more for holes, were 0.5 eV too low on average. About a fifth of the library was added after this comparison: most of its magnets, ordered alloys and semimetals, every crystal of over 24 atoms, and those with Pr, Nd or a noble gas. Eleven electron barriers with those metals, seven of them Cr's, were then 0.77 eV off, or 0.43 without Cr on BN, which was 2.2 eV too low. Three more were stopped unfinished.", "properties": {"electron barrier": {"bar": "missed, with an error in a change of substrate of 0.63 eV, against a bar of 0.40 and 1.31 for predicting no change", "least_change_taken_as_resolved": "0.65 eV"}, "hole barrier": {"bar": "missed, with an error in a change of substrate of 0.80 eV, against a bar of 0.40 and 1.71 for predicting no change", "least_change_taken_as_resolved": "0.8 eV"}}, "failed": {"a barrier's change between two metals on one substrate": "an error of 0.44 eV, against a bar of 0.40 and 0.38 for predicting no change", "work of separation": "an error in a change of 1.04 J/m², against a bar of 0.45 and 0.54 for predicting no change"}}, "known_limit": "Against measurements of liquid metals on crystals with a gap, this method's works of separation did worse than predicting no change. They are those of ideal, clean faces, and can be many times the measured ones, above all on diamond, SiC and nitrides. Our DFT code often warns that a k-mesh, which is shifted off Γ, lacks the crystal's symmetry. For 107 bulk crystals with that warning, the HSE06 gaps were within 0.1 eV of VASP's. Its effect on the slabs is untested.", "warnings": ["Nothing tests how far the two crystals would react in time, or whether this interface could be grown. Other faces, endings or oxygen contents can give very different values."], "caution": "Some of these results are doubtful; see the notes after them.", "substrate": {"formula": "Ca4Sb2O", "space_group": "I4/mmm", "lattice_lengths_A": [4.679, 4.679, 16.253], "face": "(001)", "cells_in_the_ending": 1, "outer_planes_before_relaxing": "Ca, Sb at 0.4 Å, Ca₂O at 2.7 Å", "on_the_relaxed_bare_face": "each element's outermost atom lies at a depth of 0.0 Å for Ca, 0.2 Å for Sb and 2.5 Å for O", "hse06_gap_eV": 1.36, "r2scan_rvv10_gap_without_spin_orbit_coupling_eV": 1.24, "spin_orbit_coupling_included": true, "bare_ionisation_energy_eV": 4.02, "bare_electron_affinity_eV": 2.66}, "film": {"formula": "YB4", "space_group": "P4/mbm", "lattice_lengths_A": [7.096, 7.096, 4.013], "face": "(001)", "cells_in_the_ending": 1, "outer_planes_before_relaxing": "Y₂, B₂ at 0.8 Å, B₁₂ at 2.0 Å (the cut goes through a plane of Y₄, and leaves it partly filled, with Y₂)", "on_the_relaxed_bare_face": "each element's outermost atom lies at a depth of 0.0 Å for Y and 0.4 Å for B", "note": "The lattice lengths are the unstrained crystal's, and the bare levels the strained film's.", "bare_work_function_eV": 3.38}, "fit": "2 cells of YB₄(001) on 5 of Ca₄Sb₂O(001), with [1-10] along [2-10], in 109.5 Å² and 225 atoms; the film is strained by +4.3% and +4.3% in the plane and −0.8% along its normal", "values": {"electron_barrier_eV": 1.72, "hole_barrier_eV": -0.35, "work_of_separation_J_per_m2": 2.04, "shortest_distance_across_A": 2.33, "interface_dipole_eV": -0.99}, "standard_errors": {"electron_barrier_eV": 0.35, "hole_barrier_eV": 0.35, "interface_dipole_eV": 0.35}, "definitions": {"electron_barrier_eV": "The substrate's conduction edge less the Fermi level.", "hole_barrier_eV": "The Fermi level less the substrate's valence edge.", "work_of_separation_J_per_m2": "The energy to part the interface into two relaxed slabs, with the film still strained.", "shortest_distance_across_A": "The shortest distance between an atom of the substrate and one of the film.", "interface_dipole_eV": "How far joining raises the film's levels against the substrate's, from where a common vacuum level puts them.", "standard_errors": "Rough allowances for tied endings, a field in a slab, charge in r²SCAN's bands or a semimetal's gap on the k-mesh. They aren't statistical, and leave out the method's own error."}, "search": ["the learned potential PET-MAD, with D3's dispersion, relaxed 48 placings of 3 pairs of endings, and has a work of separation of 2.11 J/m² for this one", "Ca₄Sb₂O ends, before relaxing and in one cell of its face, in Ca, Sb at 0.4 Å, Ca₂O at 2.7 Å", "YB₄ ends, before relaxing and in one cell of its face, in Y₂, B₂ at 0.8 Å, B₁₂ at 2.0 Å (the cut goes through a plane of Y₄, and leaves it partly filled, with Y₂)"], "other_endings": ["in the same DFT with YB₄ ending in B₂, B₁₂ at 1.2 Å, B₂ at 2.4 Å, which ranks 0.47 J/m² behind: electron barrier 1.16 eV, hole barrier 0.20 eV, dipole +1.10 eV and work of separation 1.53 J/m², with a bare work function of 4.92 eV for YB₄ and B–Sb nearest across (its joined cell's furthest atom, of Ca, moved 1.12 Å; less sure, for the start of a reaction or of mixing)", "in the same DFT with YB₄ ending in Y₄, B₂ at 0.8 Å, B₁₂ at 2.0 Å, which ranks 1.04 J/m² behind: electron barrier −0.13 eV, hole barrier 1.49 eV, dipole +0.59 eV and work of separation 0.99 J/m², with a bare work function of 3.12 eV for YB₄ and B–Ca nearest across (its joined cell's furthest atom, of Y, moved 0.26 Å; less sure, for charge in r²SCAN's own bands and a negative barrier)"], "bonding": "shortest distance across 2.33 Å (B–Sb, the film's atom first); contacts within 1.17 times their covalent radii and 0.7 Å of both atoms' shortest: B–Sb 0.9 per nm² at 2.33 Å, B–Ca 32.0 per nm² at 2.70–3.04 Å, Y–Sb 5.5 per nm² at 3.00–3.29 Å", "structure": {"cell_A": [[4.679, 9.358, 0.0], [-9.358, 4.679, 0.0], [0.0, 0.0, 48.0]], "symbols": "Ca Sb Ca Ca O Sb Ca Ca Sb Ca Ca O Sb Ca Ca Sb Ca Ca O Sb Ca Ca Sb Ca Ca O Sb Ca Ca Sb Ca Ca O Sb Ca Ca Sb Ca Ca O Sb Ca Ca Sb Ca Ca O Sb Ca Ca Sb Ca Ca O Sb Ca Ca Sb Ca Ca O Sb Ca Ca Sb Ca Ca O Sb Ca Ca Sb Ca Ca O Sb Ca Ca Sb Ca Ca O Sb Ca Ca Sb Ca Ca O Sb Ca Ca Sb Ca Ca O Sb Ca Ca Sb Ca Ca O Sb Ca Y Y B B B B B B B B B B B B B B B B Y Y Y Y B B B B B B B B B B B B B B B B Y Y Y Y B B B B B B B B B B B B B B B B Y Y Y Y B B B B B B B B B B B B B B B B Y Y Y Y B B B B B B B B B B B B B B B B Y Y Y Y B B B B B B B B B B B B B B B B Y Y", "substrate_atoms": 105, "positions_from_the_learned_potential_A": [[-4.68, 4.68, 6.73], [-2.34, 7.02, 6.96], [-2.34, 9.35, 9.25], [0.0, 7.02, 9.25], [-0.0, 9.36, 9.19], [-2.34, 7.02, 11.52], [-0.0, 9.36, 11.94], [-2.34, 7.02, 14.69], [-0.0, 9.36, 15.12], [-0.0, 7.02, 17.38], [-2.34, 9.36, 17.38], [-2.34, 7.02, 17.38], [-0.0, 9.36, 19.65], [-2.34, 7.02, 20.07], [-4.68, 4.68, 22.82], [-2.34, 7.02, 23.24], [-2.42, 4.76, 25.36], [-4.68, 7.02, 25.64], [-4.74, 4.71, 25.18], [-2.02, 7.09, 27.62], [0.51, 7.36, 29.85], [-4.68, 9.36, 6.73], [-2.34, 11.7, 6.96], [-7.02, 4.68, 9.25], [0.0, 11.7, 9.25], [-4.68, 4.68, 9.19], [-2.34, 11.7, 11.52], [-4.68, 4.68, 11.94], [-2.34, 11.7, 14.69], [-4.68, 4.68, 15.12], [-0.0, 11.7, 17.38], [-7.02, 4.68, 17.38], [-2.34, 11.7, 17.38], [-4.68, 4.68, 19.65], [-2.34, 11.7, 20.07], [-4.68, 9.36, 22.82], [-2.34, 11.7, 23.24], [-2.3, 9.33, 25.5], [-4.68, 11.66, 25.49], [-4.62, 9.32, 25.18], [-2.34, 11.7, 28.09], [-6.41, 5.04, 29.82], [-4.68, 14.04, 6.73], [-7.02, 7.02, 6.96], [-7.02, 9.35, 9.25], [-4.68, 7.02, 9.25], [-4.68, 9.36, 9.19], [-7.02, 7.02, 11.52], [-4.68, 9.36, 11.94], [-7.02, 7.02, 14.69], [-4.68, 9.36, 15.12], [-4.68, 7.02, 17.38], [2.34, 4.68, 17.38], [-7.02, 7.02, 17.38], [-4.68, 9.36, 19.65], [-7.02, 7.02, 20.07], [-9.36, 4.68, 22.82], [-7.02, 7.02, 23.24], [-7.05, 4.7, 25.5], [-0.08, 2.27, 25.36], [4.64, 9.31, 25.2], [-7.34, 6.95, 27.63], [-2.94, 8.99, 29.82], [0.0, 4.68, 6.73], [2.34, 7.02, 6.96], [2.34, 9.35, 9.25], [-4.68, 11.7, 9.25], [-4.68, 14.04, 9.19], [2.34, 7.02, 11.52], [4.68, 9.36, 11.94], [2.34, 7.02, 14.69], [4.68, 9.36, 15.12], [-4.68, 11.7, 17.38], [2.34, 9.36, 17.38], [2.34, 7.02, 17.38], [4.68, 9.36, 19.65], [2.34, 7.02, 20.07], [0.0, 4.68, 22.82], [2.34, 7.02, 23.24], [-6.93, 9.27, 25.36], [0.09, 7.09, 25.36], [0.0, 4.68, 25.31], [2.52, 6.63, 27.68], [-0.5, 2.0, 29.85], [0.0, 9.36, 6.73], [-2.34, 2.34, 6.96], [-2.34, 4.68, 9.25], [0.0, 2.34, 9.25], [-0.0, 4.68, 9.19], [-2.34, 2.34, 11.52], [-0.0, 4.68, 11.94], [-2.34, 2.34, 14.69], [-0.0, 4.68, 15.12], [-0.0, 2.34, 17.38], [-2.34, 4.68, 17.38], [-2.34, 2.34, 17.38], [-0.0, 4.68, 19.65], [-2.34, 2.34, 20.07], [0.0, 9.36, 22.82], [-2.34, 2.34, 23.24], [2.34, 9.36, 25.66], [-4.68, 2.38, 25.49], [0.04, 9.41, 25.2], [-2.52, 2.74, 27.68], [0.0, 4.68, 27.61], [-3.0, 9.11, 41.27], [-6.35, 4.93, 41.27], [2.35, 9.36, 40.93], [-2.34, 11.7, 40.93], [-5.02, 10.12, 39.54], [-4.33, 3.92, 39.54], [-0.76, 9.0, 39.61], [-8.59, 5.04, 39.61], [1.04, 9.24, 39.67], [3.65, 9.47, 39.67], [-4.49, 5.72, 39.67], [-4.86, 8.32, 39.67], [-5.86, 2.97, 39.67], [-3.49, 11.06, 39.67], [-1.65, 10.59, 39.67], [-3.02, 12.81, 39.67], [2.35, 9.36, 38.49], [-2.33, 11.7, 38.49], [-2.91, 9.06, 37.69], [-6.44, 4.97, 37.69], [0.31, 11.15, 37.7], [-4.98, 12.24, 37.7], [2.35, 9.36, 36.87], [-2.33, 11.7, 36.87], [-5.02, 10.1, 35.68], [-4.33, 3.93, 35.68], [-0.74, 9.01, 35.68], [-8.61, 5.02, 35.68], [1.04, 9.2, 35.69], [3.65, 9.52, 35.68], [-4.51, 5.72, 35.68], [-4.83, 8.32, 35.69], [-5.89, 3.02, 35.68], [-3.46, 11.01, 35.69], [-1.65, 10.58, 35.68], [-3.02, 12.82, 35.68], [2.35, 9.36, 34.51], [-2.33, 11.7, 34.49], [-2.86, 9.03, 33.69], [-6.49, 5.01, 33.69], [0.32, 11.14, 33.7], [-4.99, 12.25, 33.7], [2.34, 9.36, 32.9], [-2.34, 11.7, 32.85], [-5.01, 10.12, 31.71], [-4.34, 3.92, 31.71], [-0.75, 9.03, 31.75], [-8.6, 5.0, 31.75], [1.05, 9.23, 31.72], [3.64, 9.49, 31.72], [-4.54, 5.73, 31.71], [-4.81, 8.31, 31.7], [-5.9, 3.0, 31.67], [-3.46, 11.03, 31.67], [-1.67, 10.57, 31.67], [-3.0, 12.82, 31.67], [2.35, 9.35, 30.49], [-2.34, 11.7, 30.43], [0.38, 11.14, 29.95], [-5.06, 12.26, 29.95], [-0.66, 2.09, 41.27], [0.67, 7.27, 41.27], [-4.67, 7.02, 40.93], [0.0, 4.68, 40.93], [-2.68, 3.1, 39.54], [2.69, 6.26, 39.54], [-7.78, 6.66, 39.61], [-1.57, 7.37, 39.61], [-5.97, 6.9, 39.67], [-3.37, 7.13, 39.67], [2.53, 8.06, 39.67], [-2.52, 1.3, 39.67], [1.16, 5.31, 39.67], [-1.15, 4.05, 39.67], [0.69, 3.57, 39.67], [-0.68, 5.79, 39.67], [-4.67, 7.02, 38.49], [0.01, 4.68, 38.49], [-0.57, 2.04, 37.69], [0.58, 7.31, 37.69], [-6.7, 8.81, 37.7], [-2.64, 5.22, 37.7], [-4.67, 7.02, 36.87], [0.01, 4.68, 36.87], [-2.68, 3.08, 35.68], [2.69, 6.27, 35.68], [-7.76, 6.67, 35.68], [-1.59, 7.36, 35.68], [-5.98, 6.86, 35.69], [-3.37, 7.18, 35.68], [2.51, 8.05, 35.68], [-2.49, 1.31, 35.69], [1.13, 5.36, 35.68], [-1.12, 3.99, 35.69], [0.69, 3.56, 35.68], [-0.68, 5.8, 35.68], [-4.67, 7.02, 34.51], [0.01, 4.68, 34.51], [-0.53, 2.03, 33.69], [0.54, 7.33, 33.69], [-6.72, 8.8, 33.69], [-2.63, 5.23, 33.7], [-4.67, 7.02, 32.89], [0.0, 4.68, 32.89], [-2.66, 3.09, 31.8], [2.67, 6.27, 31.79], [-7.76, 6.7, 31.81], [-1.59, 7.34, 31.81], [-5.97, 6.89, 31.73], [-3.38, 7.15, 31.73], [2.47, 8.07, 31.74], [-2.46, 1.29, 31.73], [1.11, 5.35, 31.72], [-1.11, 4.01, 31.71], [0.67, 3.56, 31.72], [-0.66, 5.79, 31.71], [-4.67, 7.01, 30.48], [0.0, 4.68, 30.44], [-6.72, 8.82, 29.94], [-2.63, 5.22, 29.95]], "relaxed_positions_A": [[-4.68, 4.68, 6.73], [-2.34, 7.02, 6.96], [-2.34, 9.35, 9.25], [0.0, 7.02, 9.25], [-0.0, 9.36, 9.19], [-2.34, 7.02, 11.52], [0.0, 9.36, 11.94], [-2.34, 7.02, 14.69], [0.0, 9.36, 15.12], [0.0, 7.02, 17.38], [-2.34, 9.36, 17.38], [-2.34, 7.02, 17.38], [0.0, 9.36, 19.65], [-2.34, 7.02, 20.07], [-4.68, 4.68, 22.82], [-2.34, 7.02, 23.24], [-2.42, 4.76, 25.35], [-4.68, 7.02, 25.64], [-4.73, 4.71, 25.16], [-2.0, 7.1, 27.65], [0.47, 7.37, 29.83], [-4.68, 9.36, 6.73], [-2.34, 11.7, 6.96], [-7.02, 4.68, 9.25], [0.0, 11.7, 9.25], [-4.68, 4.68, 9.19], [-2.34, 11.7, 11.52], [-4.68, 4.68, 11.94], [-2.34, 11.7, 14.69], [-4.68, 4.68, 15.12], [0.0, 11.7, 17.38], [-7.02, 4.68, 17.38], [-2.34, 11.7, 17.38], [-4.68, 4.68, 19.65], [-2.34, 11.7, 20.07], [-4.68, 9.36, 22.82], [-2.34, 11.7, 23.24], [-2.31, 9.34, 25.49], [-4.67, 11.66, 25.48], [-4.62, 9.33, 25.16], [-2.34, 11.7, 28.11], [-6.39, 5.03, 29.8], [-4.68, 14.04, 6.73], [-7.02, 7.02, 6.96], [-7.02, 9.35, 9.25], [-4.68, 7.02, 9.25], [-4.68, 9.36, 9.19], [-7.02, 7.02, 11.52], [-4.68, 9.36, 11.94], [-7.02, 7.02, 14.69], [-4.68, 9.36, 15.12], [-4.68, 7.02, 17.38], [2.34, 4.68, 17.38], [-7.02, 7.02, 17.38], [-4.68, 9.36, 19.65], [-7.02, 7.02, 20.07], [-9.36, 4.68, 22.82], [-7.02, 7.02, 23.24], [-7.05, 4.7, 25.49], [-0.08, 2.27, 25.35], [4.64, 9.31, 25.18], [-7.36, 6.94, 27.65], [-2.96, 9.0, 29.8], [0.0, 4.68, 6.73], [2.34, 7.02, 6.96], [2.34, 9.35, 9.25], [-4.68, 11.7, 9.25], [-4.68, 14.04, 9.19], [2.34, 7.02, 11.52], [4.68, 9.36, 11.94], [2.34, 7.02, 14.69], [4.68, 9.36, 15.12], [-4.68, 11.7, 17.38], [2.34, 9.36, 17.38], [2.34, 7.02, 17.38], [4.68, 9.36, 19.65], [2.34, 7.02, 20.07], [0.0, 4.68, 22.82], [2.34, 7.02, 23.24], [-6.93, 9.28, 25.35], [0.08, 7.09, 25.35], [0.0, 4.68, 25.32], [2.53, 6.6, 27.72], [-0.46, 1.98, 29.83], [0.0, 9.36, 6.73], [-2.34, 2.34, 6.96], [-2.34, 4.68, 9.25], [0.0, 2.34, 9.25], [-0.0, 4.68, 9.19], [-2.34, 2.34, 11.52], [0.0, 4.68, 11.94], [-2.34, 2.34, 14.69], [0.0, 4.68, 15.12], [0.0, 2.34, 17.38], [-2.34, 4.68, 17.38], [-2.34, 2.34, 17.38], [0.0, 4.68, 19.65], [-2.34, 2.34, 20.07], [0.0, 9.36, 22.82], [-2.34, 2.34, 23.24], [2.34, 9.36, 25.65], [-4.68, 2.37, 25.48], [0.04, 9.4, 25.18], [-2.53, 2.76, 27.72], [0.0, 4.68, 27.61], [-3.0, 9.11, 41.29], [-6.35, 4.93, 41.29], [2.34, 9.36, 40.95], [-2.34, 11.7, 40.95], [-5.02, 10.11, 39.56], [-4.34, 3.92, 39.56], [-0.76, 9.0, 39.63], [-8.59, 5.03, 39.63], [1.04, 9.24, 39.69], [3.64, 9.47, 39.69], [-4.49, 5.72, 39.69], [-4.86, 8.32, 39.69], [-5.86, 2.97, 39.69], [-3.49, 11.06, 39.69], [-1.65, 10.59, 39.69], [-3.02, 12.81, 39.69], [2.34, 9.36, 38.51], [-2.34, 11.7, 38.51], [-2.91, 9.06, 37.71], [-6.44, 4.97, 37.71], [0.31, 11.15, 37.72], [-4.99, 12.24, 37.72], [2.35, 9.36, 36.89], [-2.34, 11.7, 36.89], [-5.02, 10.1, 35.7], [-4.33, 3.93, 35.7], [-0.74, 9.01, 35.7], [-8.61, 5.02, 35.7], [1.04, 9.2, 35.71], [3.65, 9.51, 35.7], [-4.52, 5.71, 35.7], [-4.83, 8.32, 35.71], [-5.89, 3.02, 35.7], [-3.46, 11.01, 35.71], [-1.65, 10.57, 35.7], [-3.02, 12.82, 35.7], [2.34, 9.36, 34.52], [-2.34, 11.7, 34.5], [-2.88, 9.05, 33.75], [-6.48, 4.99, 33.75], [0.31, 11.14, 33.74], [-4.98, 12.25, 33.74], [2.34, 9.36, 32.9], [-2.34, 11.7, 32.86], [-5.03, 10.12, 31.72], [-4.32, 3.91, 31.72], [-0.76, 9.02, 31.75], [-8.6, 5.02, 31.75], [1.04, 9.22, 31.72], [3.65, 9.5, 31.72], [-4.54, 5.72, 31.71], [-4.82, 8.31, 31.71], [-5.89, 3.01, 31.68], [-3.46, 11.03, 31.68], [-1.67, 10.56, 31.68], [-3.0, 12.83, 31.68], [2.34, 9.36, 30.47], [-2.34, 11.7, 30.43], [0.38, 11.13, 29.93], [-5.05, 12.26, 29.93], [-0.66, 2.09, 41.29], [0.67, 7.27, 41.29], [-4.67, 7.02, 40.95], [0.0, 4.68, 40.95], [-2.68, 3.1, 39.56], [2.68, 6.26, 39.56], [-7.78, 6.66, 39.63], [-1.57, 7.37, 39.63], [-5.98, 6.9, 39.69], [-3.37, 7.13, 39.69], [2.53, 8.06, 39.69], [-2.52, 1.3, 39.69], [1.16, 5.31, 39.69], [-1.15, 4.05, 39.69], [0.69, 3.57, 39.69], [-0.69, 5.79, 39.69], [-4.67, 7.02, 38.51], [0.0, 4.68, 38.51], [-0.57, 2.04, 37.71], [0.58, 7.31, 37.71], [-6.71, 8.81, 37.72], [-2.65, 5.22, 37.72], [-4.67, 7.02, 36.89], [0.0, 4.68, 36.89], [-2.68, 3.08, 35.7], [2.69, 6.27, 35.7], [-7.76, 6.67, 35.7], [-1.59, 7.36, 35.7], [-5.98, 6.86, 35.71], [-3.37, 7.18, 35.7], [2.5, 8.05, 35.7], [-2.49, 1.3, 35.71], [1.12, 5.36, 35.7], [-1.12, 3.99, 35.71], [0.69, 3.56, 35.7], [-0.68, 5.8, 35.7], [-4.68, 7.02, 34.52], [0.0, 4.68, 34.51], [-0.54, 2.03, 33.75], [0.55, 7.33, 33.75], [-6.71, 8.81, 33.74], [-2.64, 5.23, 33.74], [-4.68, 7.02, 32.91], [0.0, 4.68, 32.9], [-2.68, 3.09, 31.8], [2.68, 6.27, 31.8], [-7.76, 6.69, 31.79], [-1.59, 7.35, 31.79], [-5.98, 6.88, 31.73], [-3.38, 7.16, 31.73], [2.47, 8.06, 31.74], [-2.47, 1.3, 31.74], [1.12, 5.35, 31.71], [-1.11, 4.0, 31.71], [0.68, 3.56, 31.71], [-0.67, 5.8, 31.72], [-4.68, 7.02, 30.47], [0.0, 4.68, 30.43], [-6.71, 8.84, 29.93], [-2.64, 5.2, 29.93]], "largest_force_eV_per_A": 0.024}, "notes_on_the_results": {"warnings": ["The Fermi level has reached r²SCAN's own valence band, whose carriers hold it back, so the barriers are less sure. The edges are read just behind the relaxed atoms.", "A negative barrier's size isn't reliable, since the edges were corrected after the charge had settled, and the k-mesh misses the band's extremum. It means that there is little or no barrier, and that the other is about the gap.", "The joined cell has rearranged, moving an atom of Ca in Ca₄Sb₂O by 2.6 Å, and another search could end elsewhere.", "The crystals have begun to react or mix, and the values include that. These atoms have lost at least half of their shortest bonds to their own crystal, and are bonded to the other: 4 Ca of Ca₄Sb₂O (from O to B)."]}, "run_times": ["structure search with the learned potential PET-MAD and D3 (225 atoms): 846 s on 16 vCPUs (AMD EPYC).", "r²SCAN+rVV10 potentials and edges of a bulk crystal in our DFT code (7 atoms): 9 s on 16 vCPUs (AMD EPYC).", "HSE06 band edges of a bulk crystal in our DFT code (7 atoms): 9 s on 16 vCPUs (AMD EPYC).", "r²SCAN+rVV10 relaxation of a slab in our DFT code, 7 runs (105 to 225 atoms): 36 to 801 s each on 16 vCPUs (AMD EPYC, Intel Xeon).", "r²SCAN+rVV10 single point of a slab in our DFT code, 3 runs (225 atoms): 331 to 620 s each on 60 vCPUs (Intel Xeon).", "r²SCAN+rVV10 single point of a slab in our DFT code, 4 runs (105 to 120 atoms): 82 to 200 s each on 16 vCPUs (AMD EPYC, Intel Xeon)."]}